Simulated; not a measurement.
{"series": "On the (110) face of a copper(I) halide, a metal atom takes 1 py", "what_changes": "the compound", "about": "These values are gathered from the members' own records, and the series may have further members that aren't given here. A pair of members is compared in the methods that have both. The methods disagree on it if two put it in opposite orders, each by more than any stated margin, and it's otherwise too close to tell if one is within that margin. Signs are counted likewise. A percentage is null where the mean size is within the margin. Agreement between methods doesn't show that they're right.", "quantities": [{"quantity": "the energy to take up the last ligand, in eV"}, {"quantity": "the energy for the atom to leave with its ligands, in eV"}, {"quantity": "the energy of the whole removal from this site, in eV"}, {"quantity": "the energy of the whole removal from the bulk crystal, in eV", "methods_and_checks": ["A model of a step in thermal atomic layer etching. Materials and reagents are varied systematically, so this pair needn't be a known or workable etch. Each value is the energy of its equation's right side less the left, so a large positive one is a very unfavourable step. What isn't in square brackets is a gas. Each gas is the one written molecule, though some would condense or form dimers, as those of Al and Ga do strongly. Plane-wave PAW DFT, with no zero-point terms. Learned potentials proposed the structures, r²SCAN+rVV10 converged them, and any other method is a single point on those. RPBE has no dispersion term, so can put a state that dispersion binds, as it does a large adsorbed molecule, far too high. This sort of step hasn't been checked against measurements on surfaces. With two or more ligands on the atom, one search alone can miss a far lower form. "], "members": [{"member": "CuBr", "note": "[Cu's share of the crystal] + pyridine → CuBr(py). Its own record lists a doubt.", "r²SCAN+rVV10": 0.4, "HSE06-D3(BJ)": 0.72, "rev-vdW-DF2": 0.17, "RPBE": -0.36, "ωB97M-V": 0.52}, {"member": "CuCl", "note": "[Cu's share of the crystal] + pyridine → CuCl(py). Its own record lists a doubt.", "r²SCAN+rVV10": 0.38, "HSE06-D3(BJ)": 0.61, "rev-vdW-DF2": 0.12, "RPBE": -0.43, "ωB97M-V": 0.46}, {"member": "CuI", "note": "[Cu's share of the crystal] + pyridine → CuI(py). Its own record lists a doubt.", "r²SCAN+rVV10": 0.57, "HSE06-D3(BJ)": 0.97, "rev-vdW-DF2": 0.36, "RPBE": -0.2, "ωB97M-V": 0.67}], "agreement": {"margin": 0.03, "all methods but RPBE": {"on_each_member's_sign": {"agree": 3, "disagree": 0}, "on_each_pair's_order": {"agree": 2, "disagree": 0, "too_close_to_tell": 1}}, "all methods": {"on_each_member's_sign": {"agree": 0, "disagree": 3}, "on_each_pair's_order": {"agree": 2, "disagree": 0, "too_close_to_tell": 1}}, "HSE06-D3(BJ) against r²SCAN+rVV10": {"on_each_member's_sign": {"agree": 3, "disagree": 0}, "on_each_pair's_order": {"agree": 2, "disagree": 0, "too_close_to_tell": 1}, "mean_difference": 0.317, "mean_absolute_difference_as_percent_of_the_mean_size": 70.4, "mean_absolute_difference_in_changes_between_members_as_percent_of_their_mean_size": 89.5}, "rev-vdW-DF2 against r²SCAN+rVV10": {"on_each_member's_sign": {"agree": 3, "disagree": 0}, "on_each_pair's_order": {"agree": 2, "disagree": 0, "too_close_to_tell": 1}, "mean_difference": -0.233, "mean_absolute_difference_as_percent_of_the_mean_size": 51.9, "mean_absolute_difference_in_changes_between_members_as_percent_of_their_mean_size": 26.3}, "ωB97M-V against r²SCAN+rVV10": {"on_each_member's_sign": {"agree": 3, "disagree": 0}, "on_each_pair's_order": {"agree": 2, "disagree": 0, "too_close_to_tell": 1}, "mean_difference": 0.1, "mean_absolute_difference_as_percent_of_the_mean_size": 22.2, "mean_absolute_difference_in_changes_between_members_as_percent_of_their_mean_size": 21.1}, "RPBE against r²SCAN+rVV10": {"on_each_member's_sign": {"agree": 0, "disagree": 3}, "on_each_pair's_order": {"agree": 2, "disagree": 0, "too_close_to_tell": 1}, "mean_difference": -0.78, "mean_absolute_difference_as_percent_of_the_mean_size": 173.3, "mean_absolute_difference_in_changes_between_members_as_percent_of_their_mean_size": 26.3}}}]}